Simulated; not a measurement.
{"material": "P4₂/mnm MgF₂(100) on I4/mmm Ca₄P₂O(001)", "family": "junctions of semiconductors and insulators", "design": {"substrate": "Ca4P2O", "film": "MgF2", "fit": 1}, "method": "One abrupt interface between two stoichiometric slabs in vacuum, at 0 K, with the film strained to the substrate. Indices are on the axes of each space group's standard setting. Each crystal was relaxed beforehand in r²SCAN+rVV10 in VASP. The learned potential PET-MAD ranked its faces and endings, and with D3 chose the arrangement, and but for magnetic metals and some other magnets set the film's thinning and inner displacements and each slab's far face, which DFT holds as they are. r²SCAN+rVV10 in our DFT code (PAW, 480 eV, dipole correction) relaxed up to 6 Å on each side of the interface, and the same atoms of each slab alone, for up to three pairs of endings. The values are those of the pair with the highest work of separation less the cost of its two cuts, which is the potential's less what the bare slabs gain in DFT. Band edges are those of the unstrained bulk crystals in HSE06, plus any spin–orbit shift from r²SCAN in VASP, lined up by the atoms' potentials in each slab's middle, and followed to the interface along any field there.", "check_against_measurements": {"summary": "The valence offsets were compared with published measurements on 103 pairs, whatever face was measured, and the conduction offsets on 40, many of them derived from measured gaps. They were 0.91 and 0.93 eV off (root mean square). Half of the valence offsets were within 0.38 eV, but 19 missed by over 1 eV, and the worst by 3.9 eV. Sorted afterwards, those with a face that is said to be made neutral by a partly filled plane, or with a warning of a field, did no better than predicting no change, and those with a gap of over 6 eV were about 1.2 eV off. The work and the dipole are unchecked. About a fifth of the library was added after this comparison: most of its magnets, ordered alloys and semimetals, every crystal of over 24 atoms, and those with Pr, Nd or a noble gas.", "properties": {"valence offset": {"bar": "missed, with a mean error in a change of 0.92 eV, against a bar of 0.35 and 1.76 for predicting no change", "least_change_taken_as_resolved": "0.95 eV"}, "conduction offset": {"bar": "missed, with a mean error in a change of 0.70 eV, against a bar of 0.35 and 1.42 for predicting no change", "least_change_taken_as_resolved": "0.95 eV"}}}, "known_limit": "Our DFT code often warns that a k-mesh, which is shifted off Γ, lacks the crystal's symmetry. For 107 bulk crystals with that warning, the HSE06 gaps were within 0.1 eV of VASP's. Its effect on the slabs is untested.", "warnings": ["Nothing tests how far the two crystals would react in time, or whether this interface could be grown. Other faces, endings or oxygen contents can give very different values."], "substrate": {"formula": "Ca4P2O", "space_group": "I4/mmm", "lattice_lengths_A": [4.483, 4.483, 15.008], "face": "(001)", "cells_in_the_ending": 1, "outer_planes_before_relaxing": "Ca, P at 0.6 Å, Ca₂O at 2.6 Å", "on_the_relaxed_bare_face": "each element's outermost atom lies at a depth of 0.0 Å for Ca, 0.4 Å for P and 2.5 Å for O", "hse06_gap_eV": 2.04, "r2scan_rvv10_gap_without_spin_orbit_coupling_eV": 1.58, "spin_orbit_coupling_included": false, "bare_ionisation_energy_eV": 3.94, "bare_electron_affinity_eV": 1.91}, "film": {"formula": "MgF2", "space_group": "P4_2/mnm", "lattice_lengths_A": [4.586, 4.586, 3.027], "face": "(100)", "cells_in_the_ending": 1, "outer_planes_before_relaxing": "F, Mg at 0.9 Å, F at 1.8 Å, F at 2.3 Å", "on_the_relaxed_bare_face": "each element's outermost atom lies at a depth of 0.0 Å for F and 1.0 Å for Mg", "note": "The lattice lengths are the unstrained crystal's, and the bare levels the strained film's.", "hse06_gap_eV": 9.63, "r2scan_rvv10_gap_without_spin_orbit_coupling_eV": 8.14, "spin_orbit_coupling_included": false, "bare_ionisation_energy_eV": 11.6, "bare_electron_affinity_eV": 1.96}, "fit": "3 cells of MgF₂(100) on 2 of Ca₄P₂O(001), with [010] along [010], in 40.2 Å² and 114 atoms; the film is strained by −1.3% and −2.2% in the plane and +2.1% along its normal", "values": {"valence_offset_eV": -6.1, "conduction_offset_eV": 1.5, "work_of_separation_J_per_m2": 0.92, "shortest_distance_across_A": 2.15, "interface_dipole_eV": 1.55, "alignment": "straddling (type I), with the lower conduction edge in Ca₄P₂O and the higher valence edge in Ca₄P₂O"}, "standard_errors": {}, "definitions": {"valence_offset_eV": "The film's valence edge less the substrate's.", "conduction_offset_eV": "The film's conduction edge less the substrate's.", "work_of_separation_J_per_m2": "The energy to part the interface into two relaxed slabs, with the film still strained.", "shortest_distance_across_A": "The shortest distance between an atom of the substrate and one of the film.", "interface_dipole_eV": "How far joining raises the film's levels against the substrate's, from where a common vacuum level puts them."}, "search": ["the learned potential PET-MAD, with D3's dispersion, relaxed 32 placings, and has a work of separation of 1.03 J/m² for this one", "Ca₄P₂O ends, before relaxing and in one cell of its face, in Ca, P at 0.6 Å, Ca₂O at 2.6 Å", "MgF₂ ends, before relaxing and in one cell of its face, in F, Mg at 0.9 Å, F at 1.8 Å, F at 2.3 Å"], "other_endings": [], "bonding": "shortest distance across 2.15 Å (F–Ca, the film's atom first); contacts within 1.17 times their covalent radii and 0.7 Å of both atoms' shortest: F–Ca 7.5 per nm² at 2.15–2.31 Å", "structure": {"cell_A": [[4.483, 0.0, 0.0], [0.0, 8.966, 0.0], [0.0, 0.0, 53.76]], "symbols": "Ca P Ca Ca O P Ca Ca P Ca Ca O P Ca Ca P Ca Ca O P Ca Ca P Ca Ca O P Ca Ca P Ca Ca O P Ca Ca P Ca Ca O P Ca F Mg F F Mg F F Mg F F Mg F F Mg F F Mg F F Mg F F Mg F F Mg F F Mg F F Mg F F Mg F F Mg F F Mg F F Mg F F Mg F F Mg F F Mg F F Mg F F Mg F F Mg F F Mg F F Mg F F Mg F", "substrate_atoms": 42, "positions_from_the_learned_potential_A": [[0.0, 0.01, 6.81], [2.24, 2.24, 7.26], [2.24, 8.96, 9.32], [4.48, 2.24, 9.32], [4.48, 8.96, 9.28], [2.24, 2.24, 11.38], [4.48, 4.48, 11.94], [2.24, 2.24, 14.24], [0.0, 0.0, 14.8], [0.0, 2.24, 16.84], [2.24, 0.0, 16.84], [2.24, 2.24, 16.84], [0.0, 0.0, 18.88], [2.24, 2.24, 19.44], [0.0, 0.0, 21.74], [2.24, 2.24, 22.3], [2.25, 8.96, 24.42], [0.01, 2.23, 24.34], [0.01, 8.96, 24.4], [2.29, 2.31, 26.44], [4.35, 4.48, 26.72], [0.0, 4.49, 6.81], [2.24, 6.72, 7.26], [2.24, 4.48, 9.32], [4.48, 6.72, 9.32], [4.48, 4.48, 9.28], [2.24, 6.72, 11.38], [4.48, 8.97, 11.94], [2.24, 6.72, 14.24], [0.0, 4.48, 14.8], [0.0, 6.72, 16.84], [2.24, 4.48, 16.84], [2.24, 6.72, 16.84], [0.0, 4.48, 18.88], [2.24, 6.72, 19.44], [0.0, 4.48, 21.74], [2.24, 6.72, 22.3], [2.23, 4.48, 24.29], [0.01, 6.73, 24.34], [4.47, 4.48, 24.28], [2.29, 6.66, 26.44], [0.01, 0.0, 26.99], [3.08, 3.0, 46.95], [3.72, 4.49, 45.98], [0.33, 3.0, 45.16], [2.51, 4.49, 44.46], [1.54, 3.0, 43.61], [0.58, 4.49, 42.74], [2.83, 3.0, 42.13], [3.77, 4.49, 41.25], [0.21, 3.0, 40.36], [2.45, 4.49, 39.8], [1.53, 3.0, 38.91], [0.61, 4.49, 38.01], [2.85, 3.0, 37.46], [3.77, 4.49, 36.57], [0.21, 3.0, 35.67], [2.45, 4.49, 35.12], [1.53, 3.0, 34.23], [0.58, 4.49, 33.31], [2.8, 3.03, 32.68], [3.82, 4.49, 31.77], [0.33, 2.96, 30.98], [2.61, 4.49, 30.13], [1.55, 2.92, 29.36], [0.52, 4.49, 28.77], [3.08, 5.98, 46.95], [3.72, 7.48, 45.98], [0.33, 5.99, 45.16], [2.51, 7.48, 44.46], [1.54, 5.99, 43.61], [0.58, 7.48, 42.74], [2.83, 5.99, 42.13], [3.77, 7.48, 41.25], [0.21, 5.98, 40.36], [2.45, 7.48, 39.8], [1.53, 5.98, 38.91], [0.61, 7.48, 38.01], [2.85, 5.99, 37.46], [3.77, 7.48, 36.57], [0.21, 5.98, 35.67], [2.45, 7.48, 35.12], [1.53, 5.98, 34.23], [0.57, 7.46, 33.37], [2.8, 5.94, 32.68], [3.78, 7.44, 31.92], [0.33, 6.02, 30.98], [2.61, 7.47, 30.29], [1.55, 6.05, 29.36], [0.52, 7.67, 28.82], [3.08, 0.01, 46.95], [3.72, 1.5, 45.98], [0.33, 0.01, 45.16], [2.51, 1.5, 44.46], [1.54, 0.01, 43.61], [0.58, 1.5, 42.74], [2.83, 0.01, 42.13], [3.77, 1.5, 41.25], [0.21, 0.01, 40.36], [2.45, 1.5, 39.8], [1.53, 0.01, 38.91], [0.61, 1.5, 38.01], [2.85, 0.01, 37.46], [3.77, 1.5, 36.57], [0.21, 0.01, 35.67], [2.45, 1.5, 35.12], [1.53, 0.01, 34.23], [0.57, 1.51, 33.37], [2.75, 0.01, 32.68], [3.78, 1.54, 31.92], [0.27, 0.01, 31.23], [2.62, 1.51, 30.29], [1.51, 0.01, 29.84], [0.52, 1.31, 28.82]], "relaxed_positions_A": [[0.0, 0.01, 6.81], [2.24, 2.24, 7.26], [2.24, 8.96, 9.32], [4.48, 2.24, 9.32], [4.48, 8.96, 9.28], [2.24, 2.24, 11.38], [4.48, 4.48, 11.94], [2.24, 2.24, 14.24], [0.0, 0.0, 14.8], [0.0, 2.24, 16.84], [2.24, 0.0, 16.84], [2.24, 2.24, 16.84], [0.0, 0.0, 18.88], [2.24, 2.24, 19.44], [0.0, 0.0, 21.74], [2.24, 2.24, 22.3], [2.24, 8.97, 24.41], [0.01, 2.23, 24.34], [0.0, 8.97, 24.39], [2.28, 2.31, 26.42], [4.33, 4.48, 26.71], [0.0, 4.49, 6.81], [2.24, 6.72, 7.26], [2.24, 4.48, 9.32], [4.48, 6.72, 9.32], [4.48, 4.48, 9.28], [2.24, 6.72, 11.38], [4.48, 8.97, 11.94], [2.24, 6.72, 14.24], [0.0, 4.48, 14.8], [0.0, 6.72, 16.84], [2.24, 4.48, 16.84], [2.24, 6.72, 16.84], [0.0, 4.48, 18.88], [2.24, 6.72, 19.44], [0.0, 4.48, 21.74], [2.24, 6.72, 22.3], [2.23, 4.48, 24.27], [0.01, 6.73, 24.34], [4.47, 4.48, 24.26], [2.28, 6.66, 26.42], [-0.03, 0.0, 26.98], [3.1, 2.99, 46.92], [3.75, 4.49, 45.95], [0.35, 2.99, 45.12], [2.54, 4.49, 44.42], [1.56, 2.99, 43.57], [0.61, 4.49, 42.7], [2.86, 2.99, 42.1], [3.8, 4.49, 41.21], [0.24, 2.99, 40.32], [2.48, 4.48, 39.77], [1.56, 2.99, 38.87], [0.64, 4.49, 37.98], [2.88, 3.0, 37.43], [3.8, 4.49, 36.53], [0.24, 2.99, 35.64], [2.48, 4.48, 35.08], [1.56, 2.99, 34.19], [0.6, 4.49, 33.29], [2.84, 3.03, 32.66], [3.84, 4.49, 31.72], [0.35, 2.96, 30.96], [2.61, 4.49, 30.12], [1.57, 2.92, 29.3], [0.53, 4.49, 28.75], [3.1, 5.98, 46.92], [3.75, 7.48, 45.95], [0.35, 5.98, 45.12], [2.54, 7.48, 44.42], [1.56, 5.98, 43.57], [0.61, 7.48, 42.7], [2.86, 5.98, 42.1], [3.8, 7.48, 41.21], [0.24, 5.98, 40.32], [2.48, 7.47, 39.77], [1.56, 5.98, 38.87], [0.64, 7.48, 37.98], [2.88, 5.99, 37.43], [3.8, 7.48, 36.53], [0.24, 5.98, 35.64], [2.48, 7.47, 35.08], [1.56, 5.98, 34.19], [0.59, 7.46, 33.35], [2.84, 5.94, 32.66], [3.81, 7.43, 31.87], [0.35, 6.01, 30.95], [2.61, 7.46, 30.29], [1.57, 6.05, 29.3], [0.51, 7.67, 28.81], [3.1, 0.0, 46.92], [3.75, 1.5, 45.95], [0.35, 0.01, 45.12], [2.54, 1.5, 44.42], [1.56, 0.01, 43.57], [0.61, 1.5, 42.7], [2.86, 0.01, 42.1], [3.8, 1.5, 41.21], [0.24, 0.0, 40.32], [2.48, 1.5, 39.77], [1.56, 0.0, 38.87], [0.64, 1.5, 37.98], [2.88, 0.01, 37.43], [3.8, 1.5, 36.53], [0.24, 0.0, 35.64], [2.48, 1.5, 35.08], [1.56, 0.0, 34.19], [0.59, 1.51, 33.35], [2.8, 0.0, 32.67], [3.81, 1.54, 31.87], [0.31, 0.0, 31.2], [2.61, 1.51, 30.29], [1.53, 0.0, 29.79], [0.51, 1.31, 28.81]], "largest_force_eV_per_A": 0.059}, "run_times": ["structure search with the learned potential PET-MAD and D3 (114 atoms): 147 s on 16 vCPUs (Intel Xeon).", "r²SCAN+rVV10 potentials and edges of a bulk crystal in our DFT code, 2 runs (6 to 7 atoms): 3 to 5 s each on 16 vCPUs (AMD EPYC).", "HSE06 band edges of a bulk crystal in our DFT code, 2 runs (6 to 7 atoms): 5 to 6 s each on 16 vCPUs (AMD EPYC, Intel Xeon).", "r²SCAN+rVV10 relaxation of a slab in our DFT code, 3 runs (42 to 114 atoms): 19 to 496 s each on 16 vCPUs (AMD EPYC, Intel Xeon).", "r²SCAN+rVV10 single point of a slab in our DFT code, 3 runs (42 to 114 atoms): 27 to 129 s each on 16 vCPUs (AMD EPYC)."]}